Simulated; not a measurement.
{"series": "Wet etching by F⁻, with 3 further water molecules: A bond on an edge of a ten-atom cage cut from silicon and capped with H, as on a (100) face", "what_changes": "the centre's groups", "about": "These values are gathered from the members' own records, and the series may have further members that aren't given here. A pair of members is compared in the methods that have both. The methods disagree on it if two put it in opposite orders, each by more than any stated margin, and it's otherwise too close to tell if one is within that margin. Signs are counted likewise. A percentage is null where the mean size is within the margin. Agreement between methods doesn't show that they're right.", "quantities": [{"quantity": "the free-energy barrier at 25 °C, in kJ/mol, as the largest rise from the separate reactants, their complex or an intermediate", "methods_and_checks": ["Each cluster is a free molecule, whose name gives the bond that breaks after a dash, or as atoms 1 and 2 of its SMILES, and one step's rate isn't a film's etch rate. The functionals' values are def2-TZVPD single points by PySCF 2.15.1, in SMD water unless another continuum is named, on B3LYP-D4's structures, which a learned potential proposed, and with B3LYP-D4's vibrations. Any CCSD(T) is Psi4 1.11's DLPNO, with MP2's correction to the basis limit and ωB97M-V's solvation. The separate reactants are the cluster alone, and the etchant with its waters, each at 1 mol/L but for water, which is pure. Every method's barrier is along the path whose top is the lowest found by ωB97M-V, though it may start from a minimum beside that path, and every method's highest free energy is on that same path, which needn't be the lowest by the other methods. These calculations missed their check against measurements. ωB97M-V's barriers are 13 kJ/mol (17%) off on average for molecules in water, and order 49 of 53 clearly different pairs rightly, but its differences are about as far off as the measured ones are large. Against films' etch rates it's 27 kJ/mol (30%) off for Si, Ge and their compounds, and 44 (54%) too low for metals' oxides. It orders only 24 of 35 clear pairs of films rightly, and wrongly makes nitride faster than silica in dilute HF, and Ge slower than Si in H₂O₂."], "members": [{"member": "SiH₂–Si on an edge of a ten-atom cage cut from silicon and capped with H, as on a (100) face", "note": "Direct.", "ωB97M-V": 94.3, "PBE0-D3(BJ)": 104.0, "r²SCAN-D4": 92.4, "LC-ωPBE-D3(BJ)": 116.6, "ωB97M-V in C-PCM": 88.7}, {"member": "SiH(OH)–Si on an edge of a ten-atom cage cut from silicon and capped with H, as on a (100) face", "note": "Associative.", "ωB97M-V": 44.6, "PBE0-D3(BJ)": 57.1, "r²SCAN-D4": 45.4, "LC-ωPBE-D3(BJ)": 68.9, "ωB97M-V in C-PCM": 44.3}, {"member": "SiHF–Si on an edge of a ten-atom cage cut from silicon and capped with H, as on a (100) face", "note": "Associative. Its record lists a doubt.", "ωB97M-V": 46.9, "PBE0-D3(BJ)": 61.1, "r²SCAN-D4": 50.1, "LC-ωPBE-D3(BJ)": 78.9, "ωB97M-V in C-PCM": 42.8}, {"member": "Si(OH)₂–Si on an edge of a ten-atom cage cut from silicon and capped with H, as on a (100) face", "note": "Associative.", "ωB97M-V": 33.2, "PBE0-D3(BJ)": 41.2, "r²SCAN-D4": 31.8, "LC-ωPBE-D3(BJ)": 53.5, "ωB97M-V in C-PCM": 32.6}, {"member": "Si(OH)F–Si on an edge of a ten-atom cage cut from silicon and capped with H, as on a (100) face", "note": "Associative.", "ωB97M-V": 20.4, "PBE0-D3(BJ)": 29.2, "r²SCAN-D4": 19.6, "LC-ωPBE-D3(BJ)": 51.4, "ωB97M-V in C-PCM": 21.7}, {"member": "SiF₂–Si on an edge of a ten-atom cage cut from silicon and capped with H, as on a (100) face", "note": "Associative.", "ωB97M-V": 42.3, "PBE0-D3(BJ)": 51.7, "r²SCAN-D4": 44.6, "LC-ωPBE-D3(BJ)": 67.2, "ωB97M-V in C-PCM": 38.4}], "agreement": {"margin": 4.0, "all methods": {"on_each_member's_sign": {"agree": 6, "disagree": 0}, "on_each_pair's_order": {"agree": 12, "disagree": 0, "too_close_to_tell": 3}}, "PBE0-D3(BJ) against ωB97M-V": {"on_each_member's_sign": {"agree": 6, "disagree": 0}, "on_each_pair's_order": {"agree": 13, "disagree": 0, "too_close_to_tell": 2}, "mean_difference": 10.4, "mean_absolute_difference_as_percent_of_the_mean_size": 22.2, "mean_absolute_difference_in_changes_between_members_as_percent_of_their_mean_size": 10.3}, "r²SCAN-D4 against ωB97M-V": {"on_each_member's_sign": {"agree": 6, "disagree": 0}, "on_each_pair's_order": {"agree": 13, "disagree": 0, "too_close_to_tell": 2}, "mean_difference": 0.367, "mean_absolute_difference_as_percent_of_the_mean_size": 3.7, "mean_absolute_difference_in_changes_between_members_as_percent_of_their_mean_size": 9.3}, "LC-ωPBE-D3(BJ) against ωB97M-V": {"on_each_member's_sign": {"agree": 6, "disagree": 0}, "on_each_pair's_order": {"agree": 12, "disagree": 0, "too_close_to_tell": 3}, "mean_difference": 25.8, "mean_absolute_difference_as_percent_of_the_mean_size": 55.0, "mean_absolute_difference_in_changes_between_members_as_percent_of_their_mean_size": 20.6}, "ωB97M-V in C-PCM against ωB97M-V": {"on_each_member's_sign": {"agree": 6, "disagree": 0}, "on_each_pair's_order": {"agree": 13, "disagree": 0, "too_close_to_tell": 2}, "mean_difference": -2.2, "mean_absolute_difference_as_percent_of_the_mean_size": 5.6, "mean_absolute_difference_in_changes_between_members_as_percent_of_their_mean_size": 11.9}}}, {"quantity": "the path's highest free energy above the separate reactants at 25 °C, in kJ/mol", "methods_and_checks": ["Each cluster is a free molecule, whose name gives the bond that breaks after a dash, or as atoms 1 and 2 of its SMILES, and one step's rate isn't a film's etch rate. The functionals' values are def2-TZVPD single points by PySCF 2.15.1, in SMD water unless another continuum is named, on B3LYP-D4's structures, which a learned potential proposed, and with B3LYP-D4's vibrations. Any CCSD(T) is Psi4 1.11's DLPNO, with MP2's correction to the basis limit and ωB97M-V's solvation. The separate reactants are the cluster alone, and the etchant with its waters, each at 1 mol/L but for water, which is pure. Every method's barrier is along the path whose top is the lowest found by ωB97M-V, though it may start from a minimum beside that path, and every method's highest free energy is on that same path, which needn't be the lowest by the other methods. These calculations missed their check against measurements. ωB97M-V's barriers are 13 kJ/mol (17%) off on average for molecules in water, and order 49 of 53 clearly different pairs rightly, but its differences are about as far off as the measured ones are large. Against films' etch rates it's 27 kJ/mol (30%) off for Si, Ge and their compounds, and 44 (54%) too low for metals' oxides. It orders only 24 of 35 clear pairs of films rightly, and wrongly makes nitride faster than silica in dilute HF, and Ge slower than Si in H₂O₂."], "members": [{"member": "SiH₂–Si on an edge of a ten-atom cage cut from silicon and capped with H, as on a (100) face", "ωB97M-V": 94.3, "PBE0-D3(BJ)": 104.0, "r²SCAN-D4": 92.4, "LC-ωPBE-D3(BJ)": 116.6, "ωB97M-V in C-PCM": 88.7}, {"member": "SiH(OH)–Si on an edge of a ten-atom cage cut from silicon and capped with H, as on a (100) face", "ωB97M-V": 44.6, "PBE0-D3(BJ)": 57.1, "r²SCAN-D4": 45.4, "LC-ωPBE-D3(BJ)": 68.9, "ωB97M-V in C-PCM": 44.3}, {"member": "SiHF–Si on an edge of a ten-atom cage cut from silicon and capped with H, as on a (100) face", "ωB97M-V": 46.9, "PBE0-D3(BJ)": 61.1, "r²SCAN-D4": 50.1, "LC-ωPBE-D3(BJ)": 78.9, "ωB97M-V in C-PCM": 42.8}, {"member": "Si(OH)₂–Si on an edge of a ten-atom cage cut from silicon and capped with H, as on a (100) face", "ωB97M-V": 33.2, "PBE0-D3(BJ)": 41.2, "r²SCAN-D4": 31.8, "LC-ωPBE-D3(BJ)": 53.5, "ωB97M-V in C-PCM": 32.6}, {"member": "Si(OH)F–Si on an edge of a ten-atom cage cut from silicon and capped with H, as on a (100) face", "ωB97M-V": 20.1, "PBE0-D3(BJ)": 29.2, "r²SCAN-D4": 19.6, "LC-ωPBE-D3(BJ)": 51.4, "ωB97M-V in C-PCM": 21.7}, {"member": "SiF₂–Si on an edge of a ten-atom cage cut from silicon and capped with H, as on a (100) face", "ωB97M-V": 31.5, "PBE0-D3(BJ)": 51.7, "r²SCAN-D4": 38.9, "LC-ωPBE-D3(BJ)": 66.8, "ωB97M-V in C-PCM": 34.9}], "agreement": {"margin": 4.0, "all methods": {"on_each_member's_sign": {"agree": 6, "disagree": 0}, "on_each_pair's_order": {"agree": 11, "disagree": 0, "too_close_to_tell": 4}}, "PBE0-D3(BJ) against ωB97M-V": {"on_each_member's_sign": {"agree": 6, "disagree": 0}, "on_each_pair's_order": {"agree": 13, "disagree": 0, "too_close_to_tell": 2}, "mean_difference": 12.3, "mean_absolute_difference_as_percent_of_the_mean_size": 27.2, "mean_absolute_difference_in_changes_between_members_as_percent_of_their_mean_size": 18.5}, "r²SCAN-D4 against ωB97M-V": {"on_each_member's_sign": {"agree": 6, "disagree": 0}, "on_each_pair's_order": {"agree": 13, "disagree": 0, "too_close_to_tell": 2}, "mean_difference": 1.27, "mean_absolute_difference_as_percent_of_the_mean_size": 5.6, "mean_absolute_difference_in_changes_between_members_as_percent_of_their_mean_size": 14.4}, "LC-ωPBE-D3(BJ) against ωB97M-V": {"on_each_member's_sign": {"agree": 6, "disagree": 0}, "on_each_pair's_order": {"agree": 11, "disagree": 0, "too_close_to_tell": 4}, "mean_difference": 27.6, "mean_absolute_difference_as_percent_of_the_mean_size": 61.2, "mean_absolute_difference_in_changes_between_members_as_percent_of_their_mean_size": 25.9}, "ωB97M-V in C-PCM against ωB97M-V": {"on_each_member's_sign": {"agree": 6, "disagree": 0}, "on_each_pair's_order": {"agree": 13, "disagree": 0, "too_close_to_tell": 2}, "mean_difference": -0.933, "mean_absolute_difference_as_percent_of_the_mean_size": 5.8, "mean_absolute_difference_in_changes_between_members_as_percent_of_their_mean_size": 14.6}}}]}